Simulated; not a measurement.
{"material": "amorphous Si₄₇Al₃₀Y₂₃ oxynitride with 13% N", "family": "silicate, aluminate and oxynitride glasses", "design": {"Al": 30, "Mg": 0, "Sr": 0, "La": 0, "Y": 23, "Sc": 0, "Ta": 0, "Ti": 0, "nitrogen": 13}, "nominal_atomic_percent": {"Si": 17.88, "Al": 11.41, "Y": 8.75, "O": 53.91, "N": 8.05}, "method": "One small cell of this glass, which a learned potential quenched from the melt. r²SCAN in the DFT code relaxed the atoms without spin, in a cell whose volume the potential had set, and HSE06 was run on the result. A gap lies between a cell's highest filled and lowest empty levels at Γ, so tail and defect states count. The formation energy is from the elements' crystals and O₂ and N₂ molecules, with no correction. The quench is many orders of magnitude faster than any real melt's, and the glass has no hydrogen or pores, so a deposited film may be denser or lighter. This composition may crystallise, unmix or lose nitrogen when it is really melted.", "check_against_measurements": "None of these values has been checked against measurements.", "atoms_in_the_cell": {"Al": 9, "N": 6, "O": 43, "Si": 14, "Y": 7}, "shows_crystalline_order": false, "formation_energy_ev_per_atom": -2.935, "r2scan_gap_ev": 4.14, "hse06_gap_ev": 5.049, "relaxation": {"converged": true, "steps": 5, "energy_change_ev": -0.081, "largest_force_left_ev_per_angstrom": 0.057}, "structure_from_the_learned_potential": {"cubic_cell_side_angstrom": 10.078, "positions_angstrom": {"Al": [[2.245, 6.634, 8.292], [5.634, 7.44, 9.254], [9.411, 0.458, 6.539], [1.242, 3.942, 9.188], [7.989, 3.978, 3.303], [8.286, 8.124, 0.909], [8.653, 2.477, 8.839], [6.344, 4.224, 8.277], [5.929, 6.494, 3.668]], "N": [[5.399, 2.81, 8.961], [7.966, 4.156, 9.146], [6.256, 0.447, 1.65], [8.395, 1.881, 7.11], [2.866, 3.521, 9.892], [2.156, 4.493, 2.233]], "O": [[2.881, 2.833, 7.427], [7.895, 2.792, 4.561], [0.311, 2.458, 9.17], [3.044, 7.247, 2.337], [9.468, 0.159, 4.742], [8.846, 8.684, 2.579], [2.01, 9.07, 0.941], [9.561, 8.805, 9.886], [0.174, 4.916, 0.281], [7.153, 3.165, 1.932], [1.333, 5.158, 7.956], [9.216, 4.377, 6.088], [6.79, 4.224, 6.579], [8.722, 1.161, 2.525], [3.63, 8.545, 5.515], [1.863, 9.939, 4.009], [4.249, 2.782, 1.935], [6.945, 9.835, 4.134], [4.474, 8.352, 0.2], [5.348, 8.192, 7.657], [1.657, 1.859, 1.592], [5.676, 5.686, 9.151], [7.396, 5.534, 3.849], [8.147, 6.344, 0.835], [5.687, 6.874, 5.407], [0.352, 6.502, 2.33], [4.402, 9.977, 3.474], [2.491, 6.019, 4.395], [1.463, 2.778, 5.265], [3.435, 1.05, 5.691], [2.683, 6.586, 9.956], [6.95, 8.456, 9.842], [7.885, 1.423, 10.036], [10.016, 6.806, 5.335], [5.991, 7.931, 2.694], [1.073, 0.783, 7.02], [8.965, 8.97, 7.232], [3.453, 6.497, 7.043], [9.686, 3.935, 2.762], [1.211, 8.047, 8.121], [3.504, 0.926, 9.132], [4.743, 5.401, 2.881], [9.002, 6.599, 8.429]], "Si": [[3.127, 5.724, 2.958], [9.696, 8.132, 8.402], [3.034, 7.864, 0.804], [3.345, 9.885, 4.657], [2.175, 1.803, 6.375], [8.056, 3.2, 6.119], [2.764, 3.055, 1.444], [4.534, 7.519, 6.409], [3.756, 2.535, 8.821], [8.422, 9.927, 3.535], [7.453, 1.587, 1.517], [5.834, 9.531, 2.928], [0.538, 5.002, 1.943], [8.749, 5.496, 9.694]], "Y": [[1.365, 0.457, 9.663], [0.951, 7.878, 3.768], [0.641, 1.797, 3.481], [8.065, 6.263, 5.982], [5.695, 0.282, 9.572], [1.212, 5.006, 5.813], [5.446, 4.192, 0.896]]}}, "structure_relaxed_by_dft": {"cubic_cell_side_angstrom": 10.078, "positions_angstrom": {"Al": [[2.223, 6.641, 8.305], [5.633, 7.434, 9.235], [9.411, 0.464, 6.548], [1.246, 3.932, 9.196], [7.992, 3.977, 3.304], [8.266, 8.136, 0.905], [8.667, 2.495, 8.839], [6.337, 4.235, 8.265], [5.908, 6.479, 3.675]], "N": [[5.391, 2.81, 8.95], [7.965, 4.163, 9.14], [6.266, 0.423, 1.63], [8.399, 1.892, 7.111], [2.871, 3.514, 9.895], [2.163, 4.483, 2.235]], "O": [[2.847, 2.841, 7.429], [7.945, 2.779, 4.557], [0.318, 2.447, 9.168], [3.059, 7.251, 2.333], [9.454, 0.14, 4.748], [8.828, 8.668, 2.595], [2.042, 9.091, 0.961], [9.556, 8.824, 9.902], [0.168, 4.909, 0.293], [7.165, 3.155, 1.928], [1.302, 5.168, 7.976], [9.227, 4.392, 6.071], [6.811, 4.228, 6.569], [8.724, 1.139, 2.518], [3.599, 8.545, 5.499], [1.867, 9.966, 4.023], [4.256, 2.762, 1.939], [6.934, 9.842, 4.133], [4.477, 8.357, 0.184], [5.31, 8.179, 7.64], [1.67, 1.852, 1.601], [5.668, 5.688, 9.135], [7.396, 5.539, 3.848], [8.143, 6.355, 0.839], [5.644, 6.847, 5.404], [0.36, 6.504, 2.352], [4.394, 10.002, 3.474], [2.503, 6.039, 4.382], [1.458, 2.759, 5.258], [3.462, 1.057, 5.719], [2.68, 6.6, 9.958], [6.959, 8.452, 9.799], [7.873, 1.442, 10.028], [10.055, 6.813, 5.372], [5.956, 7.932, 2.722], [1.072, 0.784, 7.01], [8.961, 8.992, 7.262], [3.403, 6.483, 7.021], [9.698, 3.936, 2.78], [1.201, 8.066, 8.151], [3.505, 0.922, 9.111], [4.743, 5.396, 2.849], [8.992, 6.613, 8.43]], "Si": [[3.136, 5.724, 2.944], [9.686, 8.141, 8.425], [3.045, 7.871, 0.803], [3.348, 9.912, 4.667], [2.179, 1.8, 6.373], [8.068, 3.203, 6.113], [2.777, 3.048, 1.445], [4.496, 7.508, 6.393], [3.746, 2.533, 8.807], [8.414, 9.915, 3.54], [7.458, 1.576, 1.512], [5.82, 9.535, 2.929], [0.544, 5.008, 1.948], [8.745, 5.501, 9.698]], "Y": [[1.393, 0.442, 9.677], [1.01, 7.853, 3.793], [0.633, 1.8, 3.482], [8.095, 6.253, 5.987], [5.706, 0.274, 9.529], [1.244, 4.999, 5.822], [5.441, 4.158, 0.877]]}}, "run_times": ["a learned potential's quench at 7 K/ps in LAMMPS, 4 melts to a run, 4 runs (397 atoms): 3,627 to 3,814 s each on 4 vCPUs (AMD EPYC).", "a learned potential's quench of 6 small cells in LAMMPS (79 atoms): 182 s on 4 vCPUs (AMD EPYC).", "r²SCAN relaxation, 6 runs (79 to 81 atoms): 24 to 62 s each on 16 vCPUs (Intel Xeon).", "r²SCAN single point, 6 runs (79 to 81 atoms): 6 to 15 s each on 16 vCPUs (Intel Xeon).", "HSE06 single point, 6 runs (79 to 81 atoms): 18 to 45 s each on 16 vCPUs (Intel Xeon)."]}